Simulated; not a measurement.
{"material": "Fdd2 Sr₃As₄(010) on Fd-3m Si(100)", "family": "junctions of semiconductors and insulators", "design": {"substrate": "Si", "film": "Sr3As4", "fit": 1}, "method": "One abrupt interface between two stoichiometric slabs in vacuum, at 0 K, with the film strained to the substrate. Indices are on the axes of each space group's standard setting. Each crystal was relaxed beforehand in r²SCAN+rVV10 in VASP. The learned potential PET-MAD ranked its faces and endings, and with D3 chose the arrangement, and but for magnetic metals and some other magnets set the film's thinning and inner displacements and each slab's far face, which DFT holds as they are. r²SCAN+rVV10 in our DFT code (PAW, 480 eV, dipole correction) relaxed up to 6 Å on each side of the interface, and the same atoms of each slab alone, for up to three pairs of endings. The values are those of the pair with the highest work of separation less the cost of its two cuts, which is the potential's less what the bare slabs gain in DFT. Band edges are those of the unstrained bulk crystals in HSE06, plus any spin–orbit shift from r²SCAN in VASP, lined up by the atoms' potentials in each slab's middle, and followed to the interface along any field there.", "check_against_measurements": {"summary": "The valence offsets were compared with published measurements on 103 pairs, whatever face was measured, and the conduction offsets on 40, many of them derived from measured gaps. They were 0.91 and 0.93 eV off (root mean square). Half of the valence offsets were within 0.38 eV, but 19 missed by over 1 eV, and the worst by 3.9 eV. Sorted afterwards, those with a face that is said to be made neutral by a partly filled plane, or with a warning of a field, did no better than predicting no change, and those with a gap of over 6 eV were about 1.2 eV off. The work and the dipole are unchecked. About a fifth of the library was added after this comparison: most of its magnets, ordered alloys and semimetals, every crystal of over 24 atoms, and those with Pr, Nd or a noble gas.", "properties": {"valence offset": {"bar": "missed, with a mean error in a change of 0.92 eV, against a bar of 0.35 and 1.76 for predicting no change", "least_change_taken_as_resolved": "0.95 eV"}, "conduction offset": {"bar": "missed, with a mean error in a change of 0.70 eV, against a bar of 0.35 and 1.42 for predicting no change", "least_change_taken_as_resolved": "0.95 eV"}}}, "known_limit": "Our DFT code often warns that a k-mesh, which is shifted off Γ, lacks the crystal's symmetry. For 107 bulk crystals with that warning, the HSE06 gaps were within 0.1 eV of VASP's. Its effect on the slabs is untested.", "warnings": ["Nothing tests how far the two crystals would react in time, or whether this interface could be grown. Other faces, endings or oxygen contents can give very different values."], "caution": "Some of these results are doubtful; see the notes after them.", "substrate": {"formula": "Si", "space_group": "Fd-3m", "lattice_lengths_A": [5.431, 5.431, 5.431], "face": "(100)", "cells_in_the_ending": 1, "outer_planes_before_relaxing": "Si, Si at 1.4 Å, Si at 2.7 Å", "hse06_gap_eV": 1.12, "r2scan_rvv10_gap_without_spin_orbit_coupling_eV": 0.72, "spin_orbit_coupling_included": false, "bare_ionisation_energy_eV": 5.32, "bare_electron_affinity_eV": 4.21}, "film": {"formula": "Sr3As4", "space_group": "Fdd2", "lattice_lengths_A": [14.872, 17.891, 5.984], "face": "(010)", "cells_in_the_ending": 1, "outer_planes_before_relaxing": "SrAs, SrAs₂ at 1.5 Å, SrAs at 2.9 Å", "on_the_relaxed_bare_face": "each element's outermost atom lies at a depth of 0.0 Å for As and 0.1 Å for Sr", "note": "The lattice lengths are the unstrained crystal's, and the bare levels the strained film's.", "hse06_gap_eV": 1.13, "r2scan_rvv10_gap_without_spin_orbit_coupling_eV": 0.83, "spin_orbit_coupling_included": true, "bare_ionisation_energy_eV": 3.87, "bare_electron_affinity_eV": 2.74}, "fit": "2 cells of Sr₃As₄(010) on 6 of Si(100), with [10-1] along [011], in 88.5 Å² and 184 atoms; the film is strained by +4.3% and −4.6% in the plane and +0.3% along its normal", "values": {"valence_offset_eV": -0.14, "conduction_offset_eV": -0.12, "work_of_separation_J_per_m2": 1.29, "shortest_distance_across_A": 2.37, "interface_dipole_eV": -1.59, "alignment": "between types I and II, as the two conduction edges are nearly level"}, "standard_errors": {}, "definitions": {"valence_offset_eV": "The film's valence edge less the substrate's.", "conduction_offset_eV": "The film's conduction edge less the substrate's.", "work_of_separation_J_per_m2": "The energy to part the interface into two relaxed slabs, with the film still strained.", "shortest_distance_across_A": "The shortest distance between an atom of the substrate and one of the film.", "interface_dipole_eV": "How far joining raises the film's levels against the substrate's, from where a common vacuum level puts them."}, "search": ["the learned potential PET-MAD, with D3's dispersion, relaxed 32 placings, and has a work of separation of 1.37 J/m² for this one", "Si ends, before relaxing and in one cell of its face, in Si, Si at 1.4 Å, Si at 2.7 Å", "Sr₃As₄ ends, before relaxing and in one cell of its face, in SrAs, SrAs₂ at 1.5 Å, SrAs at 2.9 Å", "the far face of Si, away from the interface, is capped with hydrogen, which the count of atoms includes"], "other_endings": [], "bonding": "shortest distance across 2.37 Å (As–Si, the film's atom first); contacts within 1.17 times their covalent radii and 0.7 Å of both atoms' shortest: As–Si 4.5 per nm² at 2.37–2.41 Å, Sr–Si 5.7 per nm² at 3.19–3.42 Å", "structure": {"cell_A": [[-7.681, 0.0, 0.0], [-3.84, -11.521, 0.0], [0.0, 0.0, 60.48]], "symbols": "Si Si Si Si Si Si Si Si Si Si Si Si Si Si Si Si Si H H Si Si Si Si Si Si Si Si Si Si Si Si Si Si Si Si Si H H Si Si Si Si Si Si Si Si Si Si Si Si Si Si Si Si Si H H Si Si Si Si Si Si Si Si Si Si Si Si Si Si Si Si Si H H Si Si Si Si Si Si Si Si Si Si Si Si Si Si Si Si Si H H Si Si Si Si Si Si Si Si Si Si Si Si Si Si Si Si Si H H Sr As As Sr As As Sr Sr As As Sr As As Sr Sr As As Sr As As Sr Sr As As Sr As As Sr Sr As As Sr As As Sr Sr As As Sr As As Sr Sr As As Sr As As Sr Sr As As Sr As As Sr Sr As As Sr As As Sr Sr As As Sr As As Sr", "substrate_atoms": 114, "positions_from_the_learned_potential_A": [[-5.76, -5.46, 8.75], [-7.68, -5.79, 10.04], [-7.68, -7.7, 11.4], [-5.76, -7.68, 12.76], [-5.76, -5.76, 14.11], [-7.68, -5.76, 15.47], [-7.68, -7.68, 16.83], [-5.76, -7.68, 18.18], [-5.76, -5.76, 19.54], [-7.68, -5.76, 20.9], [-7.68, -7.68, 22.26], [-5.76, -7.68, 23.61], [-5.76, -5.76, 24.97], [-7.68, -5.69, 26.29], [-7.64, -7.66, 27.54], [-5.88, -7.64, 29.09], [-6.45, -5.76, 30.45], [-5.77, -3.99, 8.53], [-5.76, -6.02, 7.38], [-5.76, -1.62, 8.75], [-7.68, -1.94, 10.04], [-7.68, -3.86, 11.4], [-5.76, -3.84, 12.76], [-5.76, -1.92, 14.11], [-7.68, -1.92, 15.47], [-7.68, -3.84, 16.83], [-5.76, -3.84, 18.18], [-5.76, -1.92, 19.54], [-7.68, -1.92, 20.9], [-7.68, -3.84, 22.26], [-5.76, -3.84, 23.61], [-5.76, -1.92, 24.97], [-7.68, -1.84, 26.34], [-7.71, -3.75, 27.65], [-5.82, -3.97, 29.0], [-5.05, -2.03, 30.02], [-5.77, -0.15, 8.53], [-5.76, -2.18, 7.38], [-1.92, -5.46, 8.75], [-3.84, -5.79, 10.04], [-3.84, -7.7, 11.4], [-9.6, -7.68, 12.76], [-1.92, -5.76, 14.11], [-3.84, -5.76, 15.47], [-3.84, -7.68, 16.83], [-9.6, -7.68, 18.18], [-9.6, -5.76, 19.54], [-3.84, -5.76, 20.9], [-3.84, -7.68, 22.26], [-9.6, -7.68, 23.61], [-1.92, -5.76, 24.97], [-3.84, -5.85, 26.31], [-3.85, -7.68, 27.81], [-9.47, -7.59, 28.97], [-8.93, -5.77, 30.39], [-1.93, -3.99, 8.53], [-9.6, -6.02, 7.38], [-1.92, -1.62, 8.75], [-3.84, -1.94, 10.04], [-3.84, -3.86, 11.4], [-1.92, -3.84, 12.76], [-1.92, -1.92, 14.11], [-3.84, -1.92, 15.47], [-3.84, -3.84, 16.83], [-1.92, -3.84, 18.18], [-1.92, -1.92, 19.54], [-3.84, -1.92, 20.9], [-3.84, -3.84, 22.26], [-1.92, -3.84, 23.61], [-1.92, -1.92, 24.97], [-3.84, -1.99, 26.35], [-3.85, -3.99, 27.69], [-1.91, -3.93, 29.05], [-2.7, -2.03, 30.19], [-1.93, -0.15, 8.53], [-1.92, -2.18, 7.38], [-5.76, -9.3, 8.75], [-7.68, -9.63, 10.04], [-3.84, -0.02, 11.4], [-5.76, -11.52, 12.76], [-5.76, -9.6, 14.11], [-7.68, -9.6, 15.47], [-3.84, -0.0, 16.83], [-1.92, -0.0, 18.18], [-5.76, -9.6, 19.54], [-7.68, -9.6, 20.9], [-3.84, -0.0, 22.26], [-1.92, -0.0, 23.61], [-5.76, -9.6, 24.97], [-7.67, -9.61, 26.27], [-7.67, -11.52, 27.63], [-5.88, -11.5, 29.18], [-6.41, -9.54, 30.4], [-5.77, -7.83, 8.53], [-5.76, -9.86, 7.38], [-9.6, -9.3, 8.75], [-3.84, -9.63, 10.04], [-7.68, -0.02, 11.4], [-9.6, -11.52, 12.76], [-9.6, -9.6, 14.11], [-3.84, -9.6, 15.47], [0.0, 0.0, 16.83], [-5.76, -0.0, 18.18], [-9.6, -9.6, 19.54], [-3.84, -9.6, 20.9], [-7.68, -0.0, 22.26], [-5.76, -0.0, 23.61], [-9.6, -9.6, 24.97], [-3.85, -9.6, 26.41], [-3.87, -11.5, 27.84], [-9.52, -11.46, 29.09], [-8.83, -9.45, 30.24], [-9.61, -7.83, 8.53], [-9.6, -9.86, 7.38], [-3.14, -9.2, 53.08], [-5.05, -6.66, 53.1], [-7.93, -9.46, 51.84], [-7.75, -6.17, 51.53], [-5.65, -8.53, 51.55], [-9.59, -8.47, 50.28], [-5.85, -0.22, 50.21], [-6.89, -8.85, 48.66], [-4.78, -11.31, 48.61], [-8.47, -11.45, 47.28], [-10.68, -9.08, 47.22], [-5.03, -6.64, 47.19], [-8.0, -9.51, 45.78], [-1.98, -0.29, 45.67], [-5.82, -0.28, 44.23], [-4.16, -9.51, 44.14], [-8.87, -6.63, 42.71], [-6.84, -9.07, 42.69], [-4.63, -11.44, 42.63], [-8.62, -11.3, 41.27], [-3.02, -8.84, 41.25], [-2.06, -0.21, 39.69], [-5.74, -8.43, 39.65], [-9.43, -8.57, 38.3], [-3.96, -6.2, 38.25], [-4.07, -9.52, 38.22], [-8.96, -6.66, 36.8], [-6.75, -8.78, 36.63], [-3.09, -8.8, 35.22], [-5.02, -6.42, 35.23], [-7.91, -9.78, 33.77], [-7.56, -6.43, 33.47], [-5.72, -9.28, 32.65], [-9.6, -8.75, 32.35], [-6.3, -0.26, 32.39], [-5.06, -3.44, 53.08], [-6.97, -0.9, 53.1], [-2.17, -3.7, 51.84], [-1.99, -0.41, 51.53], [-7.57, -2.77, 51.55], [-3.83, -2.71, 50.28], [-3.93, -5.99, 50.21], [-1.13, -3.08, 48.66], [-6.7, -5.55, 48.61], [-2.71, -5.69, 47.28], [-4.92, -3.32, 47.22], [-6.96, -0.88, 47.19], [-2.23, -3.75, 45.78], [-7.74, -6.05, 45.67], [-3.9, -6.05, 44.23], [-6.08, -3.74, 44.14], [-3.11, -0.87, 42.71], [-8.76, -3.31, 42.69], [-6.55, -5.68, 42.63], [-2.86, -5.54, 41.27], [-4.94, -3.08, 41.25], [-7.82, -5.97, 39.69], [-7.66, -2.67, 39.65], [-3.67, -2.81, 38.3], [-5.88, -0.44, 38.25], [-6.0, -3.76, 38.22], [-3.2, -0.9, 36.84], [-8.68, -3.24, 36.76], [-4.85, -3.32, 35.26], [-7.11, -0.97, 35.22], [-1.95, -4.04, 34.03], [-2.25, -0.74, 33.86], [-7.59, -2.84, 33.58], [-4.03, -2.55, 32.11], [-3.82, -5.95, 32.29]], "relaxed_positions_A": [[-5.76, -5.46, 8.75], [-7.68, -5.79, 10.04], [-7.68, -7.7, 11.4], [-5.76, -7.68, 12.76], [-5.76, -5.76, 14.11], [-7.68, -5.76, 15.47], [-7.68, -7.68, 16.83], [-5.76, -7.68, 18.18], [-5.76, -5.76, 19.54], [-7.68, -5.76, 20.9], [-7.68, -7.68, 22.26], [-5.76, -7.68, 23.61], [-5.76, -5.76, 24.97], [-7.68, -5.7, 26.3], [-7.64, -7.66, 27.55], [-5.88, -7.61, 29.1], [-6.45, -5.75, 30.47], [-5.77, -3.99, 8.53], [-5.76, -6.02, 7.38], [-5.76, -1.62, 8.75], [-7.68, -1.94, 10.04], [-7.68, -3.86, 11.4], [-5.76, -3.84, 12.76], [-5.76, -1.92, 14.11], [-7.68, -1.92, 15.47], [-7.68, -3.84, 16.83], [-5.76, -3.84, 18.18], [-5.76, -1.92, 19.54], [-7.68, -1.92, 20.9], [-7.68, -3.84, 22.26], [-5.76, -3.84, 23.61], [-5.76, -1.92, 24.97], [-7.68, -1.84, 26.35], [-7.7, -3.75, 27.65], [-5.82, -4.0, 29.01], [-5.02, -2.05, 30.0], [-5.77, -0.15, 8.53], [-5.76, -2.18, 7.38], [-1.92, -5.46, 8.75], [-3.84, -5.79, 10.04], [-3.84, -7.7, 11.4], [-9.6, -7.68, 12.76], [-1.92, -5.76, 14.11], [-3.84, -5.76, 15.47], [-3.84, -7.68, 16.83], [-9.6, -7.68, 18.18], [-9.6, -5.76, 19.54], [-3.84, -5.76, 20.9], [-3.84, -7.68, 22.26], [-9.6, -7.68, 23.61], [-1.92, -5.76, 24.97], [-3.84, -5.85, 26.32], [-3.86, -7.69, 27.81], [-9.47, -7.58, 28.98], [-8.91, -5.77, 30.4], [-1.93, -3.99, 8.53], [-9.6, -6.02, 7.38], [-1.92, -1.62, 8.75], [-3.84, -1.94, 10.04], [-3.84, -3.86, 11.4], [-1.92, -3.84, 12.76], [-1.92, -1.92, 14.11], [-3.84, -1.92, 15.47], [-3.84, -3.84, 16.83], [-1.92, -3.84, 18.18], [-1.92, -1.92, 19.54], [-3.84, -1.92, 20.9], [-3.84, -3.84, 22.26], [-1.92, -3.84, 23.61], [-1.92, -1.92, 24.97], [-3.84, -2.0, 26.36], [-3.84, -3.99, 27.7], [-1.89, -3.95, 29.06], [-2.65, -2.04, 30.21], [-1.93, -0.15, 8.53], [-1.92, -2.18, 7.38], [-5.76, -9.3, 8.75], [-7.68, -9.63, 10.04], [-3.84, -0.02, 11.4], [-5.76, -11.52, 12.76], [-5.76, -9.6, 14.11], [-7.68, -9.6, 15.47], [-3.84, 0.0, 16.83], [-1.92, 0.0, 18.18], [-5.76, -9.6, 19.54], [-7.68, -9.6, 20.9], [-3.84, 0.0, 22.26], [-1.92, 0.0, 23.61], [-5.76, -9.6, 24.97], [-7.68, -9.61, 26.28], [-7.66, -11.53, 27.64], [-5.86, -11.5, 29.19], [-6.41, -9.54, 30.4], [-5.77, -7.83, 8.53], [-5.76, -9.86, 7.38], [-9.6, -9.3, 8.75], [-3.84, -9.63, 10.04], [-7.68, -0.02, 11.4], [-9.6, -11.52, 12.76], [-9.6, -9.6, 14.11], [-3.84, -9.6, 15.47], [0.0, 0.0, 16.83], [-5.76, 0.0, 18.18], [-9.6, -9.6, 19.54], [-3.84, -9.6, 20.9], [-7.68, 0.0, 22.26], [-5.76, 0.0, 23.61], [-9.6, -9.6, 24.97], [-3.85, -9.6, 26.41], [-3.87, -11.5, 27.84], [-9.51, -11.46, 29.12], [-8.83, -9.44, 30.27], [-9.61, -7.83, 8.53], [-9.6, -9.86, 7.38], [-3.19, -9.13, 53.1], [-5.11, -6.59, 53.13], [-7.99, -9.39, 51.87], [-7.8, -6.1, 51.56], [-5.71, -8.46, 51.58], [-9.65, -8.4, 50.31], [-5.91, -0.16, 50.24], [-6.95, -8.78, 48.68], [-4.84, -11.24, 48.63], [-8.52, -11.38, 47.31], [-10.74, -9.01, 47.25], [-5.09, -6.57, 47.22], [-8.05, -9.44, 45.8], [-2.04, -0.22, 45.7], [-5.87, -0.22, 44.26], [-4.21, -9.44, 44.16], [-8.93, -6.56, 42.74], [-6.9, -9.0, 42.71], [-4.68, -11.37, 42.66], [-8.68, -11.23, 41.3], [-3.08, -8.77, 41.27], [-2.11, -0.14, 39.71], [-5.8, -8.36, 39.68], [-9.48, -8.5, 38.33], [-4.02, -6.13, 38.27], [-4.13, -9.45, 38.25], [-8.98, -6.56, 36.8], [-6.78, -8.72, 36.65], [-3.08, -8.8, 35.28], [-5.0, -6.42, 35.25], [-7.89, -9.72, 33.79], [-7.56, -6.45, 33.47], [-5.71, -9.19, 32.65], [-9.62, -8.75, 32.39], [-6.22, -0.25, 32.36], [-5.11, -3.37, 53.1], [-7.03, -0.83, 53.13], [-2.23, -3.63, 51.87], [-2.04, -0.34, 51.56], [-7.63, -2.7, 51.58], [-3.89, -2.64, 50.31], [-3.99, -5.92, 50.24], [-1.18, -3.02, 48.68], [-6.76, -5.48, 48.63], [-2.76, -5.62, 47.31], [-4.98, -3.25, 47.25], [-7.01, -0.81, 47.22], [-2.29, -3.68, 45.8], [-7.8, -5.98, 45.7], [-3.95, -5.98, 44.26], [-6.13, -3.68, 44.16], [-3.17, -0.8, 42.74], [-8.82, -3.24, 42.71], [-6.6, -5.61, 42.66], [-2.92, -5.47, 41.3], [-5.0, -3.01, 41.27], [-7.87, -5.9, 39.71], [-7.72, -2.6, 39.68], [-3.72, -2.74, 38.33], [-5.94, -0.37, 38.27], [-6.05, -3.69, 38.25], [-3.28, -0.83, 36.82], [-8.73, -3.15, 36.8], [-4.86, -3.29, 35.3], [-7.1, -0.99, 35.17], [-1.92, -4.05, 34.03], [-2.25, -0.7, 33.85], [-7.58, -2.87, 33.55], [-3.99, -2.58, 32.11], [-3.84, -6.03, 32.29]], "largest_force_eV_per_A": 0.024}, "notes_on_the_results": {"warnings": ["The joined cell has next to no gap in r²SCAN, so the offsets depend on how the states there are filled.", "The joined cell has rearranged, moving an atom of As in Sr₃As₄ by 1.2 Å, and another search could end elsewhere.", "The crystals have begun to react or mix, and the values include that. These atoms have lost at least half of their shortest bonds to their own crystal, and are bonded to the other: 1 As of Sr₃As₄ (from As to Si)."]}, "run_times": ["structure search with the learned potential PET-MAD and D3 (184 atoms): 319 s on 16 vCPUs (AMD EPYC).", "r²SCAN+rVV10 potentials and edges of a bulk crystal in our DFT code, 2 runs (2 to 14 atoms): 5 to 22 s each on 16 vCPUs (AMD EPYC, Intel Xeon).", "HSE06 band edges of a bulk crystal in our DFT code, 2 runs (2 to 14 atoms): 6 to 25 s each on 16 vCPUs (AMD EPYC, Intel Xeon).", "r²SCAN+rVV10 relaxation of a slab in our DFT code, 3 runs (70 to 184 atoms): 105 to 351 s each on 16 vCPUs (AMD EPYC).", "r²SCAN+rVV10 single point of a slab in our DFT code, 3 runs (70 to 184 atoms): 40 to 225 s each on 16 vCPUs (AMD EPYC, Intel Xeon)."]}